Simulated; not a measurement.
{"property": "segregation of a dopant, solute or vacancy to a planar fault", "host": "MoSi2", "host_structure": "C11b", "fault": "stacking fault on (1 1 0), with a shift of 1/4[1 -1 1]", "guest": "Co on a site of Mo", "series": ["Guests on sites of Mo at the stacking fault on (1 1 0), with a shift of 1/4[1 -1 1] in C11b MoSi2"], "definition": "A segregation energy is that of the cell with the guest at a site, less that with it at the reference, 12.4 Å from the fault's middle. A negative one means that the fault binds the guest.", "method": "r²SCAN, with plane waves and PAW, in a fixed periodic cell of 132 sites, in which the faults lie 25 Å apart and the guest 9.0 Å from its images. The learned potential PET-MAD, which knows no charge, relaxed 15 starts, with the guest or its neighbours pushed off each site. r²SCAN relaxed every atom, from each ideal site, keeping each start's symmetry. The plane waves faded out smoothly about a cutoff of 510 eV, with Gaussian smearing of 0.2 eV, and energies are taken to zero width. It was relaxed on 3×3×1 k-points, and its energy is on 8×8×2. The DFT code's search for lower electronic states ran on each final structure, on the coarser mesh, and included magnetic ones. PBEsol and RPBE repeated the main sites as single points on r²SCAN's structures, at 390 and 390 eV. The structures were scaled by 0.998 for PBEsol and 1.010 for RPBE, which brings the pure host to that functional's own volume. There is no spin–orbit coupling, and no vibration or temperature. Neighbours are listed out to 3.14 Å, or to 1.22 times the nearest one's distance if that is more.", "known_errors": "These segregation energies haven't been checked against measurements. Wider or longer cells, or denser k-meshes, moved the energies of ten substitutional solutes in nonmagnetic elemental metals by 0.005 eV (5%) on average, and at most by 0.02. Larger cells weren't tried in compounds. A search with three times the starts and no symmetry changed one of 13 cases drawn at random, none of them an interstitial, by over 0.01 eV. That was Ni in TiN, by 0.06, which can leave its site in several directions. A metal's expansion is an estimate, corrected by the finer mesh's stress and a guessed stiffness, and can differ by 0.05 Å from its relaxed structure's.", "doubts": ["Some of these results are doubtful; see the notes after them."], "segregation_energy_on_the_site_nearest_the_fault's_middle_eV": {"r2SCAN": 0.324, "PBEsol": 0.191, "RPBE": 0.195}, "agreement": "The methods agree on the sign. They span 0.133, or 56% of their mean size.", "lowest_site_near_the_fault": {"height_ang": -3.35, "segregation_energy_eV": {"r2SCAN": -0.024, "PBEsol": 0.023, "RPBE": 0.003}}, "sites": [{"height_ang": -1.1, "segregation_energy_eV": {"r2SCAN": 0.324, "PBEsol": 0.191, "RPBE": 0.195}, "r2SCAN": {"without_the_guest": {"neighbours_ang": "2 Si at 2.573, 4 Si at 2.595, 2 Si at 2.606, 2 Si at 2.630", "bader_charge_e": 0.14}, "neighbours_ang": "2 Si at 2.510, 2 Si at 2.575, 2 Si at 2.583, 2 Si at 2.592, 2 Si at 2.635, 2 Mo at 3.132", "move_off_the_site_ang": 0.05, "bader_charge_e": -0.1, "moment_muB": 0.96, "segregation_on_the_coarser_mesh_eV": 0.31}}, {"height_ang": -3.35, "segregation_energy_eV": {"r2SCAN": -0.024, "PBEsol": 0.023, "RPBE": 0.003}, "r2SCAN": {"without_the_guest": {"neighbours_ang": "2 Si at 2.596, 2 Si at 2.601, 2 Si at 2.607, 2 Si at 2.612, 2 Si at 2.623", "bader_charge_e": 0.16}, "neighbours_ang": "2 Si at 2.532, 2 Si at 2.572, 2 Si at 2.583, 2 Si at 2.627, 2 Si at 2.643, 2 Mo at 3.136", "move_off_the_site_ang": 0.09, "bader_charge_e": -0.02, "moment_muB": 1.37, "segregation_on_the_coarser_mesh_eV": -0.032}}, {"height_ang": -5.61, "segregation_energy_eV": {"r2SCAN": 0.035}, "r2SCAN": {"without_the_guest": {"neighbours_ang": "2 Si at 2.597, 4 Si at 2.603, 2 Si at 2.609, 2 Si at 2.624", "bader_charge_e": 0.16}, "neighbours_ang": "2 Si at 2.572, 4 Si at 2.580, 2 Si at 2.588, 2 Si at 2.638", "move_off_the_site_ang": 0.0, "bader_charge_e": -0.04, "moment_muB": 1.33, "segregation_on_the_coarser_mesh_eV": 0.028}}, {"height_ang": -10.15, "segregation_energy_eV": {"r2SCAN": 0.01}, "r2SCAN": {"without_the_guest": {"neighbours_ang": "8 Si at 2.604, 2 Si at 2.622", "bader_charge_e": 0.16}, "neighbours_ang": "8 Si at 2.582, 2 Si at 2.635", "move_off_the_site_ang": 0.0, "bader_charge_e": -0.04, "moment_muB": 1.33, "segregation_on_the_coarser_mesh_eV": 0.009}}, {"height_ang": -12.41, "role": "the reference", "stands_at_eV": 0.0, "r2SCAN": {"without_the_guest": {"neighbours_ang": "8 Si at 2.604, 2 Si at 2.622", "bader_charge_e": 0.16}, "neighbours_ang": "8 Si at 2.582, 2 Si at 2.634", "move_off_the_site_ang": 0.0, "bader_charge_e": -0.04, "moment_muB": 1.33}}], "relaxation_volume_at_the_reference_from_the_cell's_pressure_r2SCAN_ang3": -3.2, "clean_fault_r2SCAN": {"energy_mJ_per_m2": 323, "expansion_along_the_normal_ang": -0.08, "volume_for_each_site_ang3": 13.32}, "perfect_crystal_r2SCAN": {"space_group": "I4/mmm (139)", "unstrained_cell_to_which_the_indices_refer": {"a_ang": 3.202, "b_ang": 3.202, "c_ang": 7.818, "alpha": 90.0, "beta": 90.0, "gamma": 90.0}, "bulk_modulus_at_fixed_shape_and_sites_GPa": 222}, "structures_r2SCAN": {"about": "The atoms are those nearest the guest, in Å from it, with z along the fault's normal.", "cell_ang": [[9.035, 0.0, 0.0], [4.496, 7.837, 0.0], [-2.259, 0.0, 24.824]], "at_a_height_of_-1.1_ang": ["Co 0.000 0.000 0.000", "Si 1.101 0.637 -2.163", "Si -1.104 -0.638 -2.162", "Si -0.004 1.271 2.240", "Si -0.001 -1.273 2.239", "Si 2.219 1.315 0.067", "Si -2.222 -1.316 0.067", "Si 0.014 2.591 0.021", "Si -0.017 -2.592 0.021", "Si 2.281 -1.318 0.047", "Si -2.284 1.317 0.047", "Mo -1.140 1.955 -2.165", "Mo 1.138 -1.956 -2.166", "Mo 2.239 0.013 2.246", "Mo -2.244 -0.014 2.246", "Si 3.404 -0.651 -2.194", "Si 1.129 3.271 -2.207", "Si -3.407 0.649 -2.194", "Si -1.132 -3.272 -2.207", "Si 2.240 -2.597 2.262", "Si -2.245 2.596 2.262", "Si 2.262 2.605 2.268", "Si -2.266 -2.605 2.269", "Mo -0.002 -0.001 -4.432", "Mo 3.369 1.947 -2.169", "Mo -3.372 -1.948 -2.169", "Mo -0.013 3.889 2.248", "Mo 0.009 -3.891 2.248", "Mo 2.247 3.918 0.046", "Mo -4.519 0.000 0.074"], "at_the_reference": ["Co 0.000 0.000 0.000", "Si -1.101 -0.638 2.246", "Si -1.101 -0.637 -2.246", "Si 1.101 0.637 2.246", "Si 1.101 0.638 -2.246", "Si -0.026 2.582 0.000", "Si -2.226 1.307 0.000", "Si 2.226 -1.307 0.000", "Si 0.026 -2.582 0.000", "Si -2.280 -1.320 0.000", "Si 2.280 1.320 0.000", "Mo -1.131 1.954 2.253", "Mo 1.131 -1.954 -2.253", "Mo -1.132 1.954 -2.253", "Mo 1.132 -1.954 2.253", "Si -3.397 0.648 2.265", "Si 1.129 3.269 2.265", "Si -3.397 0.648 -2.265", "Si 1.128 3.269 -2.265", "Si -1.128 -3.269 2.265", "Si 3.397 -0.648 2.265", "Si -1.129 -3.269 -2.265", "Si 3.397 -0.648 -2.265", "Mo -3.372 -1.953 2.251", "Mo -3.372 -1.953 -2.251", "Mo 3.372 1.953 2.251", "Mo 3.372 1.953 -2.251", "Mo 2.248 3.918 0.000", "Mo 4.517 0.000 0.000", "Mo 0.000 0.000 -4.519"]}, "notes_on_the_results": {"doubts": ["In PBEsol the largest moments at the main sites are 0.4, 0 and 0.57 μB, unlike r²SCAN's, so its energies are of another magnetic state.", "In RPBE the largest moments at the main sites are 0.72, 0 and 0.83 μB, unlike r²SCAN's, so its energies are of another magnetic state."]}, "run_times": ["r²SCAN relaxation of the perfect crystal, in the DFT code (3 atoms): 56 s on 8 vCPUs (AMD EPYC).", "a search of a boundary's structures on the learned potential PET-MAD (33 atoms): 34 s on 16 vCPUs (Intel Xeon).", "r²SCAN relaxation of a fault, with single points of it and of the perfect crystal, in the DFT code (33 atoms): 749 s on 16 vCPUs (AMD EPYC).", "a search of a guest's sites and forms on the learned potential PET-MAD (132 atoms): 59 s on 16 vCPUs (AMD EPYC).", "r²SCAN runs of the wide cell without a guest, in the DFT code, 2 runs (132 atoms): 306 to 421 s each on 16 vCPUs (AMD EPYC, Intel Xeon).", "r²SCAN relaxation and single point of a guest at one site, in the DFT code, 4 runs (132 atoms): 1,058 to 4,195 s each on 32 vCPUs (AMD EPYC 9755, Intel Xeon).", "r²SCAN relaxation and single point of a guest at one site, in the DFT code (132 atoms): 1,706 s on 16 vCPUs (AMD EPYC).", "PBEsol search for the perfect crystal's volume, in the DFT code (3 atoms): 12 s on 8 vCPUs (AMD EPYC).", "PBEsol single points on r²SCAN's structures, in the DFT code (132 atoms): 497 s on 16 vCPUs (AMD EPYC).", "PBEsol single points on r²SCAN's structures, in the DFT code, 2 runs (132 atoms): 331 to 750 s each on 32 vCPUs (AMD EPYC, AMD EPYC 9755).", "RPBE search for the perfect crystal's volume, in the DFT code (3 atoms): 15 s on 8 vCPUs (AMD EPYC).", "RPBE single points on r²SCAN's structures, in the DFT code (132 atoms): 994 s on 16 vCPUs (Intel Xeon).", "RPBE single points on r²SCAN's structures, in the DFT code, 2 runs (132 atoms): 1,090 to 1,109 s each on 32 vCPUs (AMD EPYC 9755, Intel Xeon)."]}